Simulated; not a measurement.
{"property": "cleavage with guests", "host": "CoSi2", "host_structure": "fluorite-type", "plane": "(1 1 1)", "guest": "In on Si sites", "coverage": "2.05 per nm², which is 1 in 4 of the plane's own cells", "series": ["The cleavage of fluorite-type CoSi2 on (1 1 1), with guests on Si sites, 1 in 4 cells", "The cleavage of fluorite-type CoSi2 on (1 1 1), with In on Si sites"], "definition": "The guests lie in an ordered sheet at the cut. The work of separation is the energy to part the crystal at a cut, per unit area, and so is the sum of the two new faces' energies. The rigid one moves the two sides apart with no atom relaxed, and the traction is its slope with the opening. The relaxed work's change for each guest is the guest's energy on the new face less that in the crystal, which is the segregation energy in Rice and Wang's theory of embrittlement. A negative one weakens the crystal. The number of guests is fixed, as in a fast fracture, and every cell is neutral. The relaxed work takes them from their lowest form in the crystal to their lowest on a face, and the rigid one parts the crystal as it has relaxed around them. The rigid values are those of one cut. The cut one layer further along, or one that leaves the guests on the other half, can be weaker. Other defects of the same atoms in the crystal, such as an interstitial guest beside a vacancy, weren't searched, and may be lower. The z axis is the plane's normal, so a slab's upper face is (1 1 1).", "method": "r²SCAN in VASP 6.6.1 (a patched build), on 48 sites that are 12.3 Å thick, in a cell of 7.51 × 7.51 Å at 60°, with about 12.5 Å of vacuum once they're apart. The learned potential PET-MAD ranked the plane's cuts, of which r²SCAN's lowest was taken, and searched the clean faces for a reconstruction in this cell. It then relaxed the guest from the faces' outermost Si sites, and from each sort of Si site in the crystal, in 22 relaxations. r²SCAN relaxed the lowest forms, and every value and structure here is DFT's. In the crystal the plane's lattice and the cell's lean were held, and its height relaxed on the coarser mesh, so the traction at no opening isn't quite zero. The guest was given no moment of its own in its relaxations. In the guest's relaxations, the host's own atoms were given moments only on a face whose clean form has some. Proposed forms in which a layer peels off were left out, since in a metastable crystal they begin another phase. So were clean faces on which the search's heat or hard shakes had put an atom on another element's site, or sunk one metal below another, which takes diffusion. The slab's middle, with 16 of its atoms, was held as in the crystal. The rest was relaxed on 12 k-points, and the energy is on 36 k-points, with Methfessel–Paxton smearing of 0.2 eV and, where its faces differ, a dipole correction. A relaxation had that only if the slab has a gap and its two vacuum levels differ by over 1 eV. The closed cell has the same points in the plane, and its cut was opened by lengthening its third vector, with fewer points along that as it opens, which can move the curve's tail by up to 3% of the work. All values are from plane waves to 600 eV and the PAW datasets Co_sv_GW, Si and In_d_GW. Stresses were corrected for the basis's Pulay stress. Moments, parallel on each face, were tried on any d elements among the atoms that lose bonds. A magnetic state is given if it's over 4 meV lower, so where moments are just setting in, a traction can be too high by a few per cent of the peak. PBEsol, RPBE and r²SCAN+rVV10 repeated the key energies, and the traction at r²SCAN's peak, as single points on its structures, strained to their own lattices, but for r²SCAN+rVV10, which is on r²SCAN's. The other functionals had the starting moments of r²SCAN's magnetic states, and tried no others. Bader's charges are from critic2. Neighbours are listed out to 2.81 Å, or to 1.22 times the nearest one's distance if that is more, and gaps are those on the k-mesh. There is no spin–orbit coupling, zero-point motion or temperature.", "known_errors": "Values of this sort haven't been checked against measurements. In a few tests, a finer k-mesh, a thicker slab or single points in a second code, our DFT code, moved a guest's change in the relaxed work by about 0.01 eV, or under 1% of its cell's work. A harder search of 9 random cases moved none by over 0.01 eV. Those forms are included, but a face, or a guest on a site, may have a lower one too. The changes in the rigid work and the traction depend far more on the guest's form, and on how it lies to the cut: with N in AlN, two equally low forms give the first as 0.0 and −1.0 eV. ", "change_in_the_relaxed_work_eV_per_guest": {"r2SCAN": -1.71, "PBEsol": -1.56, "RPBE": -1.68, "r2SCAN+rVV10": -1.68}, "agreement_on_that_change": "The methods agree on the sign. They span 0.15 eV, or 9% of their mean size.", "change_in_the_relaxed_work_percent": {"r2SCAN": -16.7, "PBEsol": -14.9, "RPBE": -20.4, "r2SCAN+rVV10": -14.3}, "change_in_the_rigid_work_eV_per_guest": {"r2SCAN": -1.05, "PBEsol": -0.99, "RPBE": -1.0, "r2SCAN+rVV10": -1.04}, "change_in_the_peak_traction_percent": {"r2SCAN": -13.5, "PBEsol": -12.5, "RPBE": -13.6, "r2SCAN+rVV10": -13.3}, "agreement_on_the_traction's_change": "The methods agree on the sign. They span 1.1 percentage points, or 8% of their mean size.", "relaxed_work_of_separation_J_per_m2": {"with_guests": {"r2SCAN": 2.8, "PBEsol": 2.91, "RPBE": 2.09, "r2SCAN+rVV10": 3.29}, "clean": {"r2SCAN": 3.36, "PBEsol": 3.42, "RPBE": 2.63, "r2SCAN+rVV10": 3.84}}, "peak_traction_GPa": {"with_guests": {"r2SCAN": 26.6, "PBEsol": 25.5, "RPBE": 21.7, "r2SCAN+rVV10": 27.6}, "clean": {"r2SCAN": 30.7, "PBEsol": 29.2, "RPBE": 25.2, "r2SCAN+rVV10": 31.8}}, "cut": {"bonds_broken_in_the_cell": "8 Co–Si of 2.30 Å, 12 Si–Si of 2.66 Å", "outermost_atoms": "4 Si on both faces", "gap_between_its_atomic_planes_ang": 1.53}, "perfect_crystal_r2SCAN": {"space_group": "Fm-3m (225)", "conventional_cell_to_which_the_indices_refer": {"a_ang": 5.313}, "atoms": [{"element": "Si", "neighbours_ang": "4 Co at 2.300, 6 Si at 2.656", "bader_charge_e": 0.61}, {"element": "Co", "neighbours_ang": "8 Si at 2.300", "bader_charge_e": -1.22}]}, "guest_in_the_crystal_r2SCAN": {"distance_from_the_cut's_middle_ang": 0.79, "neighbours_ang": "4 Co at 2.446, 3 Si at 2.719, 3 Si at 2.747", "bader_charge_e": 0.58, "expansion_along_the_normal_ang": 0.13, "starts_on_the_coarser_mesh": [{"start": "one of the search's", "ended": "as the one given"}], "structure": {"cell_ang": [[7.513, 0.0, 0.0], [3.757, 6.507, 0.0], [-3.757, -2.169, 12.395]], "atoms_ang": ["Si 0.000 0.000 0.782", "Co 1.870 1.080 1.570", "Si -1.870 -1.080 2.356", "Si 1.875 1.083 3.883", "Co 3.757 2.169 4.644", "Si 0.000 0.000 5.404", "Si 3.757 2.169 6.955", "Co 5.636 3.254 7.731", "Si 1.875 1.082 8.490", "Si 5.677 3.278 10.023", "Co 7.513 4.338 10.865", "Si 1.922 3.228 0.818", "Co 3.757 4.348 1.570", "Si 0.000 2.159 2.356", "Si 3.757 4.341 3.883", "Co 5.633 5.423 4.661", "Si 1.882 3.251 5.424", "Si 5.637 5.421 6.959", "Co 7.513 6.505 7.731", "Si 3.757 4.342 8.490", "Si 7.513 6.458 10.023", "Co 9.496 7.531 10.788", "Si 5.646 5.416 11.646", "Si 3.757 0.050 0.818", "Co 5.644 1.080 1.570", "Si 1.870 -1.080 2.356", "Si 5.638 1.083 3.883", "Co 7.513 2.167 4.661", "Si 3.757 0.005 5.424", "Si 7.513 2.171 6.959", "Co 9.391 3.254 7.731", "Si 5.639 1.082 8.490", "Si 9.350 3.278 10.023", "Co 11.270 4.458 10.788", "Si 7.513 2.182 11.646", "Si 5.591 3.228 0.818", "Co 7.513 4.338 1.700", "Si 3.757 2.169 2.347", "Si 7.513 4.338 3.937", "Co 9.394 5.423 4.661", "Si 5.631 3.251 5.424", "Si 9.390 5.421 6.959", "Co 11.270 6.507 7.688", "Si 7.513 4.338 8.521", "Si 11.270 6.507 9.951", "Co 13.044 7.531 10.788", "Si 9.380 5.416 11.646", "In 3.757 2.169 11.644"]}}, "guest_on_a_face_r2SCAN": {"face": "upper", "height_over_the_host's_outermost_atom_ang": 0.81, "neighbours_ang": "3 Co at 2.608, 3 Si at 3.122", "bader_charge_e": 0.44, "work_function_eV": {"upper_face": 4.66, "lower_face": 5.17}, "starts_on_the_coarser_mesh": [{"start": "one of the search's", "ended": "as the one given"}], "structure": {"cell_ang": [[7.513, 0.0, 0.0], [3.757, 6.507, 0.0], [0.0, 0.0, 23.2]], "atoms_ang": ["Si 0.000 -0.001 6.394", "Co 1.879 1.084 7.037", "Si -1.877 -1.085 7.786", "Si 1.880 1.084 9.330", "Co 3.757 2.168 10.084", "Si 0.000 -0.001 10.851", "Si 3.757 2.168 12.385", "Co 5.635 3.252 13.151", "Si 1.882 1.085 13.926", "Si 5.650 3.261 15.441", "Co 7.514 4.337 16.187", "Si 1.880 3.252 6.391", "Co 3.757 4.337 7.037", "Si 0.000 2.167 7.786", "Si 3.757 4.336 9.330", "Co 5.635 5.421 10.084", "Si 1.879 3.252 10.851", "Si 5.635 5.421 12.385", "Co 7.514 6.506 13.151", "Si 3.757 4.333 13.926", "Si 7.514 6.489 15.441", "Co 9.394 7.589 16.225", "Si 5.661 5.407 16.855", "Si 3.757 0.001 6.391", "Co 5.635 1.084 7.037", "Si 1.878 -1.085 7.786", "Si 5.634 1.084 9.330", "Co 7.514 2.168 10.084", "Si 3.757 -0.001 10.851", "Si 7.514 2.168 12.385", "Co 9.392 3.252 13.151", "Si 5.632 1.085 13.926", "Si 9.377 3.261 15.441", "Co 11.270 4.339 16.225", "Si 7.514 2.197 16.855", "Si 5.634 3.252 6.391", "Co 7.514 4.337 7.030", "Si 3.757 2.168 7.783", "Si 7.514 4.337 9.324", "Co 9.392 5.421 10.084", "Si 5.635 3.252 10.851", "Si 9.392 5.421 12.385", "Co 11.270 6.506 13.151", "Si 7.514 4.337 13.919", "Si 11.270 6.506 15.490", "Co 13.147 7.589 16.225", "Si 9.367 5.407 16.855", "In 3.757 2.168 17.670"]}}, "clean_slab_r2SCAN": {"work_function_eV": 5.18, "largest_move_from_the_crystal's_sites_ang": 0.13}, "rigid_opening_with_guests_r2SCAN": {"columns": ["opening_ang", "energy_J_per_m2", "traction_GPa"], "rows": ["0 | 0.0 | 0.12", "0.25 | 0.353 | 23.6", "0.45 | 0.864 | 26.6", "0.65 | 1.376 | 24.5", "0.9 | 1.926 | 19.6", "1.4 | 2.618 | 8.46", "2.2 | 2.954 | 2.21", "apart | 3.138 | –"]}, "rigid_opening_clean_r2SCAN": {"columns": ["opening_ang", "energy_J_per_m2", "traction_GPa"], "rows": ["0 | 0.0 | 0.26", "0.25 | 0.413 | 27.4", "0.45 | 1.008 | 30.7", "0.65 | 1.592 | 27.8", "0.9 | 2.206 | 21.7", "1.4 | 2.965 | 8.74", "2.2 | 3.303 | 2.13", "apart | 3.483 | –"]}, "run_times": ["r²SCAN relaxation of the crystal, in VASP (3 atoms): 308 s on 16 vCPUs (AMD EPYC).", "a search of cuts and their faces on the learned potential PET-MAD (12 atoms): 137 s on 16 vCPUs (AMD EPYC).", "r²SCAN relaxation of a slab, in VASP (12 atoms): 351 s on 16 vCPUs (AMD EPYC).", "r²SCAN trial of moments, in VASP (12 atoms): 298 s on 16 vCPUs (AMD EPYC).", "r²SCAN relaxation of a slab, from a shake, in VASP (12 atoms): 1,042 s on 16 vCPUs (AMD EPYC).", "a search of faces in a wider cell on the learned potential PET-MAD (48 atoms): 254 s on 16 vCPUs (Intel Xeon).", "r²SCAN relaxation of a slab, in VASP, 2 runs (48 atoms): 538 to 2,276 s each on 32 vCPUs (Intel Xeon).", "r²SCAN trial of moments, in VASP (48 atoms): 1,519 s on 32 vCPUs (AMD EPYC).", "r²SCAN relaxation of a slab, from a shake, in VASP (48 atoms): 2,928 s on 32 vCPUs (AMD EPYC).", "a search of a guest's sites on the learned potential PET-MAD (48 atoms): 139 s on 16 vCPUs (AMD EPYC).", "r²SCAN single point of the closed cell, in VASP, 3 runs (48 atoms): 535 to 876 s each on 32 vCPUs (AMD EPYC, Intel Xeon).", "r²SCAN single point of a slab, in VASP, 4 runs (48 atoms): 1,134 to 6,454 s each on 32 vCPUs (AMD EPYC, Intel Xeon).", "r²SCAN single point of a partly opened cut, in VASP, 12 runs (48 atoms): 600 to 1,387 s each on 32 vCPUs (AMD EPYC, Intel Xeon).", "PBEsol relaxation of the crystal, in VASP (3 atoms): 21 s on 16 vCPUs (AMD EPYC).", "PBEsol single point of the closed cell, in VASP, 2 runs (48 atoms): 426 to 429 s each on 32 vCPUs (AMD EPYC, Intel Xeon).", "PBEsol single point of a slab, in VASP, 4 runs (48 atoms): 687 to 1,095 s each on 32 vCPUs (AMD EPYC, Intel Xeon).", "PBEsol single point of a partly opened cut, in VASP, 2 runs (48 atoms): 433 to 626 s each on 32 vCPUs (AMD EPYC).", "RPBE relaxation of the crystal, in VASP (3 atoms): 29 s on 16 vCPUs (AMD EPYC).", "RPBE single point of the closed cell, in VASP, 2 runs (48 atoms): 679 to 1,272 s each on 32 vCPUs (AMD EPYC, Intel Xeon).", "RPBE single point of a slab, in VASP, 4 runs (48 atoms): 578 to 1,053 s each on 32 vCPUs (AMD EPYC).", "RPBE single point of a partly opened cut, in VASP, 2 runs (48 atoms): 501 to 678 s each on 32 vCPUs (AMD EPYC).", "r²SCAN+rVV10 single point of the closed cell, in VASP, 2 runs (48 atoms): 872 to 1,139 s each on 32 vCPUs (AMD EPYC).", "r²SCAN+rVV10 single point of a slab, in VASP, 4 runs (48 atoms): 1,374 to 2,480 s each on 32 vCPUs (AMD EPYC, Intel Xeon).", "r²SCAN+rVV10 single point of a partly opened cut, in VASP, 2 runs (48 atoms): 951 to 1,111 s each on 32 vCPUs (AMD EPYC, Intel Xeon).", "r²SCAN relaxation of the crystal with its guest, in VASP (48 atoms): 2,127 s on 32 vCPUs (AMD EPYC)."]}